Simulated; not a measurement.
{"title": "Ordered monolayers of R–COOH (R = octadecyl) on bare anatase TiO₂(101)", "method": "Plane-wave PAW DFT in VASP 6.6.1, at 0 K with no vibrations. rev-vdW-DF2 relaxed the structures, and r²SCAN+rVV10, optB88-vdW and BEEF-vdW are single points on those. The three vdW-DFs use VASP's recommended PAW datasets at 500 eV, and r²SCAN+rVV10 harder ones at 600 eV. The single points have real-space projectors, a dipole correction and on a metal a finer mesh of k-points than the relaxations. Smearing is Gaussian, of 0.15 eV on a metal and otherwise 0.03, and energies are extrapolated to none. At each density, rigid molecules with extended chains were packed from random starts, the learned potential PET-MAD-S with D3 relaxed and varied the best of those, and DFT relaxed the lowest few. The free molecule is the lowest of up to four conformers, with its chain extended. A second search on the potential began from the lowest arrangements of the heads and their protons that it had found with ethyl tails.", "known_errors": "This kind of calculation missed our marks against measured monolayers, each of which was compared at its measured density, or else at the one with the lowest energy per molecule. For 33 layers the change of work function was off by 0.5 to 0.6 eV (69 to 87%, by the functional), mostly too negative, which is about as poor as guessing one value. Only 8 of those were measured from a clean face, and there rev-vdW-DF2 was off by 0.4 eV (56%). The tilts of 22 were off by 23° (109%), mostly too large. The thicknesses of 13 were off by 18%, and the densities of 18 by 19%, both mostly too small. The energies are unchecked. A second, harder search of 55 random layers found a packing over 0.1 eV lower for 3 of them, by up to 0.3 eV (16%). It moved their changes of work function, which depend strongly on the packing, by about 0.14 eV (12%) on average, and by up to 1.6 eV. Finer k-points moved 16 layers' energies by at most 0.02 eV (0.3% on average). The layer is a perfect crystal with at most three molecules in its cell, on a flat face. So small a cell can space the heads unevenly, which overstates a layer's crowding. A real layer has disordered chains, domains and pinholes, and may rebuild the face, as thiolates do on Cu, Ag and Au by binding adatoms. The search started from the stated form of the head, with acidic protons free to move, so another form may be lower. No barrier to forming the layer, or to its falling apart, was calculated. The energies leave out the entropy that a gas loses on binding, and any solvent, so they don't by themselves say which density forms. ", "face": {"name": "bare anatase TiO₂(101)", "made": "The slab was cut from the bulk crystal, with 4 corrugated layers, of which the lowest is held. Its back is bare and relaxed. It keeps the lattice constants of r²SCAN+rVV10, and was relaxed again in each layer's own cell."}, "molecule": {"formula": "C₁₉H₃₈O₂", "smiles": "OC(=O)CCCCCCCCCCCCCCCCCC", "R": "octadecyl"}, "equation": "R–COOH → RCOO* + H*", "notation": "* marks what is on the face, and a negative energy is downhill from the clean face and the gas. The H* is on one of the face's anions. A tilt is from the face's normal, and the thickness runs from the clean face's highest atom to each molecule's highest, both other than H, and is averaged over the cell's molecules. The change of work function is that of the vacuum level over the face, against that under the slab. It leaves out band bending.", "layers": [{"molecules_per_nm²": 5.17, "area_per_molecule_Å²": 19.3, "molecules_in_the_cell": 2, "k_points": "3×3", "energy_of_the_equation_per_molecule_eV": {"rev-vdW-DF2": -2.66, "r²SCAN+rVV10": -2.79, "optB88-vdW": -3.4, "BEEF-vdW": -2.01}, "energy_per_area_in_rev-vdW-DF2_eV_per_nm²": -13.8, "change_of_work_function_eV": {"rev-vdW-DF2": -0.98, "r²SCAN+rVV10": -0.92, "optB88-vdW": -0.97, "BEEF-vdW": -0.87}, "tilt_of_each_tail_degrees": [26, 26], "thickness_Å": 23.2, "gauche_bonds_within_the_cell's_tails": 0, "each_molecule's_bonds_to_the_face_Å": ["O–Ti 1.97", "O–Ti 1.94"], "packings_relaxed_with_the_potential": 480, "DFT's_other_packings_above_it_eV_per_molecule": [0.03, 0.09]}, {"molecules_per_nm²": 3.45, "area_per_molecule_Å²": 29.0, "molecules_in_the_cell": 2, "k_points": "2×3", "energy_of_the_equation_per_molecule_eV": {"rev-vdW-DF2": -2.71, "r²SCAN+rVV10": -2.88, "optB88-vdW": -3.45, "BEEF-vdW": -2.09}, "energy_per_area_in_rev-vdW-DF2_eV_per_nm²": -9.3, "change_of_work_function_eV": {"rev-vdW-DF2": -1.15, "r²SCAN+rVV10": -1.12, "optB88-vdW": -1.14, "BEEF-vdW": -1.05}, "tilt_of_each_tail_degrees": [53, 53], "thickness_Å": 16.1, "gauche_bonds_within_the_cell's_tails": 0, "each_molecule's_bonds_to_the_face_Å": ["O–Ti 2.04, O–Ti 2.08", "O–Ti 1.96"], "packings_relaxed_with_the_potential": 476, "DFT's_other_packings_above_it_eV_per_molecule": [0.03, 0.15]}, {"molecules_per_nm²": 2.58, "area_per_molecule_Å²": 38.7, "molecules_in_the_cell": 1, "k_points": "3×3", "energy_of_the_equation_per_molecule_eV": {"rev-vdW-DF2": -2.68, "r²SCAN+rVV10": -2.87, "optB88-vdW": -3.42, "BEEF-vdW": -2.11}, "energy_per_area_in_rev-vdW-DF2_eV_per_nm²": -6.9, "change_of_work_function_eV": {"rev-vdW-DF2": -1.08, "r²SCAN+rVV10": -1.08, "optB88-vdW": -1.07, "BEEF-vdW": -1.01}, "tilt_of_each_tail_degrees": [63], "thickness_Å": 12.3, "gauche_bonds_within_the_cell's_tails": 0, "each_molecule's_bonds_to_the_face_Å": ["O–Ti 2.06, O–Ti 2.10"], "packings_relaxed_with_the_potential": 240, "DFT's_other_packings_above_it_eV_per_molecule": [0.03, 0.07]}], "between_the_densities": {"molecules_per_nm²_with_the_lowest_energy_per_molecule": {"rev-vdW-DF2": 3.45, "r²SCAN+rVV10": 3.45, "optB88-vdW": 3.45, "BEEF-vdW": 2.58}, "one_density_is_within_0.05_eV_of_the_lowest_in_every_method": true, "energy_of_each_added_molecule_eV": {"from 2.58 to 3.45 per nm²": {"rev-vdW-DF2": -2.8, "r²SCAN+rVV10": -2.9, "optB88-vdW": -3.5, "BEEF-vdW": -2.0}, "from 3.45 to 5.17 per nm²": {"rev-vdW-DF2": -2.6, "r²SCAN+rVV10": -2.6, "optB88-vdW": -3.3, "BEEF-vdW": -1.8}}, "note": "An added molecule's energy is a small difference between two layers, which magnifies their errors several times."}, "structure_of_one_layer": {"molecules_per_nm²": 5.17, "cell_Å": [[1.888, 5.124, 0.0], [-7.55, 0.0, 0.0], [0.0, 0.0, 60.0]], "atoms_Å": ["O -3.78 1.53 1.00 held", "Ti -3.78 3.12 1.88 held", "O -5.66 3.63 1.66 held", "O -3.78 5.08 2.40 held", "Ti -3.78 0.34 2.41 held", "O -3.78 2.17 3.38 held", "O -5.66 5.04 4.48", "Ti -0.00 1.65 5.32", "O -5.66 2.07 5.40", "O -0.00 3.57 5.99", "Ti -5.66 3.93 6.08", "O -0.00 0.64 6.89", "O -5.66 3.56 8.05", "Ti 0.00 0.25 8.81", "O -5.66 0.65 8.93", "O -0.00 2.12 9.55", "Ti -5.66 2.49 9.68", "O -5.65 4.34 10.41", "O -5.69 2.16 11.62", "Ti -5.64 4.02 12.32", "O 0.02 4.41 12.44", "O 0.02 0.71 13.17", "Ti -5.64 1.14 13.28", "O -5.60 2.95 13.95", "O -0.00 1.53 1.00 held", "Ti -0.00 3.12 1.88 held", "O -1.89 3.63 1.66 held", "O -0.00 5.08 2.40 held", "Ti -0.00 0.34 2.41 held", "O -0.00 2.17 3.38 held", "O -1.89 5.03 4.49", "Ti -3.77 1.65 5.32", "O -1.89 2.07 5.40", "O -3.78 3.57 5.99", "Ti -1.89 3.93 6.08", "O -3.77 0.64 6.89", "O -1.89 3.56 8.06", "Ti -3.77 0.25 8.82", "O -1.88 0.65 8.94", "O -3.77 2.12 9.57", "Ti -1.88 2.50 9.69", "O -1.88 4.34 10.42", "O -1.87 2.18 11.64", "Ti -1.88 4.02 12.34", "O -3.76 4.41 12.43", "O -3.76 0.74 13.11", "Ti -1.87 1.10 13.27", "O -1.86 2.95 13.98", "O -3.70 5.62 15.14", "C -4.14 4.98 16.16", "O -4.80 3.90 16.09", "C -3.86 5.57 17.53", "C -3.81 4.50 18.62", "C -3.73 5.02 20.05", "C -3.69 3.85 21.03", "C -3.71 4.20 22.51", "C -3.65 2.94 23.38", "C -3.71 3.18 24.88", "C -3.63 1.87 25.67", "C -3.71 2.03 27.19", "C -3.62 0.70 27.93", "C -3.71 0.84 29.45", "C -3.62 -0.50 30.18", "C -3.71 -0.37 31.70", "C -3.63 -1.71 32.44", "C -3.71 -1.57 33.95", "C -3.65 -2.90 34.70", "C -3.72 -2.75 36.22", "C -3.70 -4.08 36.97", "H -4.68 6.29 17.72", "H -2.94 6.17 17.47", "H -2.95 3.83 18.42", "H -4.70 3.86 18.51", "H -4.61 5.66 20.26", "H -2.84 5.66 20.19", "H -4.55 3.18 20.81", "H -2.79 3.24 20.82", "H -4.63 4.77 22.75", "H -2.86 4.87 22.76", "H -2.72 2.39 23.14", "H -4.48 2.27 23.08", "H -2.89 3.85 25.19", "H -4.65 3.71 25.14", "H -4.44 1.20 25.33", "H -2.69 1.35 25.41", "H -2.90 2.71 27.53", "H -4.66 2.54 27.45", "H -2.67 0.20 27.66", "H -4.43 0.03 27.58", "H -2.90 1.51 29.81", "H -4.65 1.35 29.72", "H -2.67 -1.00 29.91", "H -4.42 -1.17 29.82", "H -2.90 0.30 32.06", "H -4.66 0.14 31.97", "H -2.68 -2.22 32.17", "H -4.44 -2.37 32.08", "H -2.90 -0.91 34.31", "H -4.66 -1.05 34.22", "H -4.48 -3.55 34.36", "H -2.72 -3.43 34.43", "H -2.88 -2.11 36.56", "H -4.64 -2.19 36.48", "H -3.74 -3.94 38.06", "H -2.78 -4.64 36.74", "H -4.55 -4.71 36.68", "O -0.03 5.69 15.13", "C -0.00 6.21 16.33", "O 0.10 7.45 16.53", "C -0.07 5.18 17.43", "C -0.02 5.67 18.88", "C 0.00 4.47 19.83", "C 0.03 4.80 21.32", "C 0.09 3.53 22.17", "C 0.06 3.76 23.68", "C 0.13 2.45 24.48", "C 0.06 2.63 25.99", "C 0.15 1.30 26.75", "C 0.07 1.45 28.27", "C 0.16 0.12 29.02", "C 0.07 0.25 30.54", "C 0.15 -1.08 31.27", "C 0.06 -0.95 32.79", "C 0.14 -2.29 33.53", "C 0.05 -2.16 35.05", "C 0.12 -3.51 35.78", "C 0.07 -3.37 37.30", "H 0.74 4.47 17.23", "H -0.99 4.59 17.25", "H -0.89 6.32 19.09", "H 0.88 6.30 19.03", "H 0.88 3.84 19.58", "H -0.88 3.84 19.61", "H 0.90 5.44 21.55", "H -0.87 5.39 21.59", "H 1.00 2.96 21.91", "H -0.76 2.87 21.89", "H -0.87 4.30 23.96", "H 0.90 4.42 23.98", "H -0.69 1.78 24.15", "H 1.07 1.92 24.21", "H 0.88 3.29 26.33", "H -0.88 3.14 26.26", "H -0.66 0.63 26.41", "H 1.10 0.79 26.49", "H -0.88 1.96 28.54", "H 0.88 2.12 28.62", "H -0.65 -0.55 28.66", "H 1.11 -0.39 28.75", "H -0.88 0.76 30.80", "H 0.88 0.92 30.89", "H -0.66 -1.75 30.92", "H 1.10 -1.59 31.01", "H -0.88 -0.44 33.06", "H 0.88 -0.29 33.15", "H -0.68 -2.95 33.17", "H 1.08 -2.81 33.25", "H 0.87 -1.51 35.41", "H -0.89 -1.64 35.32", "H -0.71 -4.15 35.43", "H 1.05 -4.03 35.48", "H 0.11 -4.36 37.79", "H -0.85 -2.87 37.62", "H 0.92 -2.78 37.67", "H -5.23 3.36 14.87", "H -1.81 2.98 15.00"]}, "run_times": ["rev-vdW-DF2 relaxation of a molecule in VASP, with the learned potential PET-MAD-S choosing the steps, 2 runs (59 atoms): 527 to 528 s each on 32 vCPUs (AMD EPYC).", "single points of a molecule in VASP, in rev-vdW-DF2, optB88-vdW, BEEF-vdW (59 atoms): 360 s on 32 vCPUs (Intel Xeon).", "single points of a molecule in VASP, in r²SCAN+rVV10 (59 atoms): 431 s on 32 vCPUs (AMD EPYC).", "search over packings with the learned potential PET-MAD-S and D3, 12 runs (70 to 190 atoms): 796 to 3,197 s each on 32 vCPUs (AMD EPYC, Intel Xeon).", "rev-vdW-DF2 relaxation in VASP, with the learned potential PET-MAD-S choosing the steps, 12 runs (72 to 190 atoms): 1,145 to 5,488 s each on 32 vCPUs (AMD EPYC, Intel Xeon).", "rev-vdW-DF2 relaxation in VASP, with the learned potential PET-MAD-S choosing the steps, 3 runs (48 atoms): 1,047 to 1,469 s each on 16 vCPUs (AMD EPYC, Intel Xeon).", "single points in VASP, in rev-vdW-DF2, optB88-vdW, BEEF-vdW, 4 runs (72 to 190 atoms): 690 to 2,645 s each on 32 vCPUs (AMD EPYC, Intel Xeon).", "single points in VASP, in r²SCAN+rVV10, 5 runs (48 to 190 atoms): 1,121 to 3,128 s each on 32 vCPUs (AMD EPYC, Intel Xeon).", "single points in VASP, in rev-vdW-DF2, with spin, 3 runs (107 to 190 atoms): 810 to 1,695 s each on 32 vCPUs (AMD EPYC).", "single points in VASP, in rev-vdW-DF2, optB88-vdW, BEEF-vdW (48 atoms): 1,256 s on 16 vCPUs (AMD EPYC).", "search over packings with the learned potential PET-MAD-S and D3, 6 runs (59 to 107 atoms): 293 to 952 s each on 16 vCPUs (AMD EPYC, Intel Xeon)."]}